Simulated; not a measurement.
{"formula": "Pd3Ga", "space_group": "P4/mbm", "property": "plasma frequency and Fermi velocity", "method": {"name": "r²SCAN", "program": "The DFT code and BoltzTraP2 26.3.1", "known_error": "In our tests on 28 metals, its plasma frequencies missed the measured ones by 13% in the median and were mostly too high, most of all in the magnets Fe and FeSn, at 1.7 and 2.6 times the measured."}, "notes": ["BoltzTraP2 interpolated the bands from 1035 irreducible k-points. The sums over the Fermi surface are at 300 K, without spin–orbit coupling. The plasma frequency is Drude's, unscreened. All electrons are taken to have one mean free path λ, which isn't calculated. Correlations that make electrons heavier are left out."], "values": {"plasma_frequency_eV": 4.53, "rms_fermi_velocity_1e5_m_per_s": 5.16, "resistivity_times_mean_free_path_1e-16_ohm_m2": 13.2, "lowest_plasma_frequency_eV": 4.46, "highest_plasma_frequency_eV": 4.68, "resistivity_times_mean_free_path_along_best_axis_1e-16_ohm_m2": 12.7, "resistivity_times_mean_free_path_along_worst_axis_1e-16_ohm_m2": 14.1}, "structure": {"cell": {"a": 5.371, "c": 4.096}, "sites": [["Pd", "2a", 0, 0, 0], ["Pd", "4h", 0.1918, 0.6918, 0.5], ["Ga", "2d", 0, 0.5, 0]], "relaxed_in": "r²SCAN", "starting_structure": "a guess, made by putting other elements into another crystal's structure, and relaxing or resizing it with learned potentials"}, "ground_state": {"method": "r²SCAN", "program": "dft", "energy_above_hull_meV_per_atom": 14, "magnetic_order": "none"}, "notes_on_the_results": {"notes": ["The plasma frequency is 4.46 eV in the ab plane and 4.68 along c, with a root mean square of 4.53. On their own k-mesh, these sums have 0.44 states per eV and atom at the Fermi level.", "The resistivity times λ is 12.7 × 10⁻¹⁶ Ω m² in the ab plane and 14.1 along c, with a harmonic mean of 13.2."]}, "run_times": {"this_property": ["r²SCAN single point with band energies, 2 runs (8 atoms, 360 k-points): 13 s (bands at 74 k-points) and 14 s (bands at 168 k-points) on 4 vCPUs (AMD EPYC).", "r²SCAN single point with band energies, 5 runs (8 atoms, 360 k-points): from 9 s (bands at 420 k-points) to 14 s (bands at 1,035 k-points) on 16 vCPUs (AMD EPYC), summing to 58 s.", "BoltzTraP2, band interpolation and Boltzmann transport, 4 runs (8 atoms, 6 bands): from 5 s (74 irreducible k-points) to 10 s (1,035 irreducible k-points) on 4 vCPUs (Intel Xeon), summing to 27 s.", "Together these used 19 vCPU-minutes."]}}